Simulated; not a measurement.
{"material": "P-3m1 BaMg₂Sb₂(10-11) on Pm-3m Ca₃PN(100)", "family": "junctions of semiconductors and insulators", "design": {"substrate": "Ca3PN", "film": "BaMg2Sb2", "fit": 1}, "method": "One abrupt interface between two stoichiometric slabs in vacuum, at 0 K, with the film strained to the substrate. Indices are on the axes of each space group's standard setting. Each crystal was relaxed beforehand in r²SCAN+rVV10 in VASP. The learned potential PET-MAD ranked its faces and endings, and with D3 chose the arrangement, and but for magnetic metals and some other magnets set the film's thinning and inner displacements and each slab's far face, which DFT holds as they are. r²SCAN+rVV10 in our DFT code (PAW, 480 eV, dipole correction) relaxed up to 6 Å on each side of the interface, and the same atoms of each slab alone, for up to three pairs of endings. The values are those of the pair with the highest work of separation less the cost of its two cuts, which is the potential's less what the bare slabs gain in DFT. Band edges are those of the unstrained bulk crystals in HSE06, plus any spin–orbit shift from r²SCAN in VASP, lined up by the atoms' potentials in each slab's middle, and followed to the interface along any field there.", "check_against_measurements": {"summary": "The valence offsets were compared with published measurements on 103 pairs, whatever face was measured, and the conduction offsets on 40, many of them derived from measured gaps. They were 0.91 and 0.93 eV off (root mean square). Half of the valence offsets were within 0.38 eV, but 19 missed by over 1 eV, and the worst by 3.9 eV. Sorted afterwards, those with a face that is said to be made neutral by a partly filled plane, or with a warning of a field, did no better than predicting no change, and those with a gap of over 6 eV were about 1.2 eV off. The work and the dipole are unchecked. About a fifth of the library was added after this comparison: most of its magnets, ordered alloys and semimetals, every crystal of over 24 atoms, and those with Pr, Nd or a noble gas.", "properties": {"valence offset": {"bar": "missed, with a mean error in a change of 0.92 eV, against a bar of 0.35 and 1.76 for predicting no change", "least_change_taken_as_resolved": "0.95 eV"}, "conduction offset": {"bar": "missed, with a mean error in a change of 0.70 eV, against a bar of 0.35 and 1.42 for predicting no change", "least_change_taken_as_resolved": "0.95 eV"}}}, "warnings": ["Nothing tests how far the two crystals would react in time, or whether this interface could be grown. Other faces, endings or oxygen contents can give very different values."], "caution": "Some of these results are doubtful; see the notes after them.", "substrate": {"formula": "Ca3PN", "space_group": "Pm-3m", "lattice_lengths_A": [4.697, 4.697, 4.697], "face": "(100)", "cells_in_the_ending": 2, "outer_planes_before_relaxing": "Ca₂N, Ca₂P₂ at 2.3 Å", "on_the_relaxed_bare_face": "each element's outermost atom lies at a depth of 0.0 Å for Ca, 0.1 Å for N and 2.3 Å for P", "hse06_gap_eV": 1.62, "r2scan_rvv10_gap_without_spin_orbit_coupling_eV": 1.11, "spin_orbit_coupling_included": false, "bare_ionisation_energy_eV": 2.81, "bare_electron_affinity_eV": 1.19}, "film": {"formula": "BaMg2Sb2", "space_group": "P-3m1", "lattice_lengths_A": [4.776, 4.776, 8.149], "face": "(10-11)", "cells_in_the_ending": 1, "outer_planes_before_relaxing": "Mg, BaSb at 1.0 Å, Sb at 1.3 Å, Mg at 2.1 Å", "on_the_relaxed_bare_face": "each element's outermost atom lies at a depth of 0.0 Å for Mg, 0.3 Å for Sb and 0.6 Å for Ba", "note": "The lattice lengths are the unstrained crystal's, and the bare levels the strained film's.", "hse06_gap_eV": 1.17, "r2scan_rvv10_gap_without_spin_orbit_coupling_eV": 1.16, "spin_orbit_coupling_included": true, "bare_ionisation_energy_eV": 3.91, "bare_electron_affinity_eV": 2.74}, "fit": "2 cells of BaMg₂Sb₂(10-11) on 4 of Ca₃PN(100), with [1-210] along [001], in 88.3 Å² and 160 atoms; the film is strained by +2.8% and −1.6% in the plane and +0.0% along its normal", "values": {"valence_offset_eV": -0.28, "conduction_offset_eV": -0.74, "work_of_separation_J_per_m2": 1.05, "shortest_distance_across_A": 2.01, "interface_dipole_eV": 0.81, "alignment": "staggered (type II), with the lower conduction edge in BaMg₂Sb₂ and the higher valence edge in Ca₃PN"}, "standard_errors": {}, "definitions": {"valence_offset_eV": "The film's valence edge less the substrate's.", "conduction_offset_eV": "The film's conduction edge less the substrate's.", "work_of_separation_J_per_m2": "The energy to part the interface into two relaxed slabs, with the film still strained.", "shortest_distance_across_A": "The shortest distance between an atom of the substrate and one of the film.", "interface_dipole_eV": "How far joining raises the film's levels against the substrate's, from where a common vacuum level puts them."}, "search": ["the learned potential PET-MAD, with D3's dispersion, relaxed 32 placings of 2 pairs of endings, and has a work of separation of 1.14 J/m² for this one", "Ca₃PN(100) is made neutral by a partly filled outer plane, and ends, before relaxing and in 2 cells of its face, in Ca₂N, Ca₂P₂ at 2.3 Å", "BaMg₂Sb₂ ends, before relaxing and in one cell of its face, in Mg, BaSb at 1.0 Å, Sb at 1.3 Å, Mg at 2.1 Å"], "other_endings": ["in the same DFT with Ca₃PN ending in CaP, Ca₄N₂ at 2.3 Å, which ranks 0.36 J/m² behind: valence offset +0.13 eV, conduction offset −0.32 eV, dipole +0.63 eV and work of separation 0.75 J/m², with a bare ionisation energy of 3.41 eV for Ca₃PN and Mg–P nearest across (its joined cell's furthest atom, of Ca, moved 0.65 Å)"], "bonding": "shortest distance across 2.01 Å (Mg–N, the film's atom first); contacts within 1.17 times their covalent radii and 0.7 Å of both atoms' shortest: Mg–N 2.3 per nm² at 2.01 Å, Sb–Ca 4.5 per nm² at 3.18–3.37 Å", "structure": {"cell_A": [[0.0, 4.697, 0.0], [-18.79, 0.0, 0.0], [0.0, 0.0, 60.48]], "symbols": "Ca Ca N Ca P Ca P Ca Ca N Ca Ca N Ca P Ca P Ca Ca N Ca Ca N Ca P Ca P Ca Ca N Ca Ca N Ca P Ca P Ca Ca N Ca Ca N Ca P Ca P Ca Ca N Ca Ca N Ca P Ca P Ca Ca N Ca Ca N Ca P Ca P Ca Ca N Ca Ca N Ca P Ca P Ca Ca N Ca Ca N Ca P Ca P Ca Ca N Ca Ca N Ca P Ca P Ca Ca N Mg Sb Ba Sb Mg Mg Sb Ba Sb Mg Mg Sb Ba Sb Mg Mg Sb Ba Sb Mg Mg Sb Ba Sb Mg Mg Sb Ba Sb Mg Mg Sb Ba Sb Mg Mg Sb Ba Sb Mg Mg Sb Ba Sb Mg Mg Sb Ba Sb Mg Mg Sb Ba Sb Mg Mg Sb Ba Sb Mg", "substrate_atoms": 100, "positions_from_the_learned_potential_A": [[-0.34, 2.35, 8.05], [-3.04, 4.7, 7.59], [-2.44, 2.34, 7.68], [-3.01, 2.35, 9.88], [-18.61, 0.0, 9.86], [-6.71, 2.35, 9.88], [-4.73, 4.69, 10.16], [-0.01, 2.35, 11.97], [-2.28, 4.69, 12.15], [-2.36, 2.35, 12.18], [-4.7, 2.34, 12.45], [-7.08, 4.7, 12.16], [-7.02, 2.35, 12.14], [-2.35, 2.35, 14.52], [0.0, 0.0, 14.52], [-7.05, 2.35, 14.52], [-4.7, 0.0, 14.52], [0.0, 2.35, 16.87], [-2.35, 0.0, 16.87], [-2.35, 2.35, 16.87], [-4.7, 2.35, 16.87], [-7.05, 0.0, 16.87], [-7.05, 2.35, 16.87], [-2.35, 2.35, 19.22], [0.0, 0.0, 19.22], [-7.05, 2.35, 19.22], [-4.7, 0.0, 19.22], [0.0, 2.35, 21.57], [-2.35, 0.0, 21.57], [-2.35, 2.35, 21.57], [-4.7, 2.35, 21.57], [-7.05, 0.0, 21.57], [-7.05, 2.35, 21.57], [-2.35, 2.35, 23.91], [0.0, 0.0, 23.91], [-7.05, 2.35, 23.91], [-4.7, 0.0, 23.91], [-18.78, 2.29, 26.04], [-2.38, 4.66, 26.27], [-2.33, 2.31, 26.31], [-4.7, 2.42, 26.49], [-6.98, 0.12, 26.25], [-7.05, 2.47, 26.24], [-2.01, 2.17, 28.59], [-0.03, 4.48, 28.22], [-7.5, 2.67, 28.57], [-4.64, 0.26, 28.58], [-5.05, 2.93, 30.7], [-8.02, 0.51, 30.77], [-7.25, 2.89, 30.86], [-9.74, 2.35, 8.05], [-12.44, 4.7, 7.59], [-11.83, 2.34, 7.68], [-12.41, 2.35, 9.88], [-9.22, 0.0, 9.86], [-16.11, 2.35, 9.88], [-14.13, 4.69, 10.16], [-9.4, 2.35, 11.97], [-11.67, 4.69, 12.15], [-11.75, 2.35, 12.18], [-14.09, 2.34, 12.45], [-16.48, 4.7, 12.16], [-16.42, 2.35, 12.14], [-11.74, 2.35, 14.52], [-9.39, 0.0, 14.52], [-16.44, 2.35, 14.52], [-14.09, 0.0, 14.52], [-9.39, 2.35, 16.87], [-11.74, 0.0, 16.87], [-11.74, 2.35, 16.87], [-14.09, 2.35, 16.87], [-16.44, 0.0, 16.87], [-16.44, 2.35, 16.87], [-11.74, 2.35, 19.22], [-9.39, 0.0, 19.22], [-16.44, 2.35, 19.22], [-14.09, 0.0, 19.22], [-9.39, 2.35, 21.57], [-11.74, 0.0, 21.57], [-11.74, 2.35, 21.57], [-14.09, 2.35, 21.57], [-16.44, 0.0, 21.57], [-16.44, 2.35, 21.57], [-11.74, 2.35, 23.91], [-9.39, 0.0, 23.91], [-16.44, 2.35, 23.91], [-14.09, 0.0, 23.91], [-9.39, 2.4, 26.03], [-11.78, 0.04, 26.27], [-11.73, 2.39, 26.31], [-14.1, 2.28, 26.48], [-16.38, 4.58, 26.25], [-16.44, 2.23, 26.24], [-11.41, 2.52, 28.58], [-9.42, 0.22, 28.22], [-16.86, 2.01, 28.57], [-14.03, 4.46, 28.57], [-14.44, 1.75, 30.71], [-17.41, 4.17, 30.77], [-16.64, 1.8, 30.86], [-6.4, 1.15, 52.89], [-4.95, 3.5, 52.52], [-2.28, 1.15, 52.28], [-9.06, 1.15, 52.07], [-7.67, 3.5, 51.15], [-4.49, 3.5, 49.66], [-3.01, 1.16, 48.85], [-9.74, 1.16, 48.59], [-7.08, 3.5, 48.36], [-5.62, 1.15, 47.52], [-2.54, 1.17, 45.98], [-10.48, 1.17, 45.14], [-7.82, 3.51, 44.9], [-5.16, 1.15, 44.67], [-3.7, 3.5, 43.83], [-10.01, 1.17, 42.29], [-8.55, 3.52, 41.45], [-5.89, 1.16, 41.21], [-3.23, 3.5, 40.98], [-11.17, 3.5, 40.15], [-8.09, 3.52, 38.6], [-6.63, 1.17, 37.76], [-3.99, 3.51, 37.53], [-10.72, 3.46, 37.32], [-9.26, 1.1, 36.56], [-6.12, 1.03, 34.92], [-4.68, 3.45, 33.93], [-11.42, 3.4, 33.95], [-8.82, 0.84, 33.77], [-7.42, 3.08, 32.87], [-15.79, 3.5, 52.89], [-14.35, 1.15, 52.52], [-11.67, 3.5, 52.28], [-18.45, 3.5, 52.07], [-17.06, 1.15, 51.15], [-13.89, 1.15, 49.66], [-12.41, 3.5, 48.85], [-0.35, 3.51, 48.59], [-16.48, 1.15, 48.36], [-15.02, 3.5, 47.52], [-11.94, 3.52, 45.98], [-1.08, 3.52, 45.14], [-17.21, 1.16, 44.9], [-14.55, 3.5, 44.67], [-13.09, 1.15, 43.83], [-0.62, 3.52, 42.29], [-17.95, 1.17, 41.45], [-15.29, 3.51, 41.21], [-12.63, 1.15, 40.98], [-1.77, 1.15, 40.15], [-17.48, 1.17, 38.6], [-16.02, 3.52, 37.76], [-13.39, 1.16, 37.53], [-1.33, 1.21, 37.32], [-18.65, 3.58, 36.56], [-15.52, 3.65, 34.92], [-14.08, 1.23, 33.94], [-2.03, 1.27, 33.95], [-18.22, 3.84, 33.78], [-16.82, 1.61, 32.88]], "relaxed_positions_A": [[-0.34, 2.35, 8.05], [-3.04, 4.7, 7.59], [-2.44, 2.34, 7.68], [-3.01, 2.35, 9.88], [-18.61, 0.0, 9.86], [-6.71, 2.35, 9.88], [-4.73, 4.69, 10.16], [-0.01, 2.35, 11.97], [-2.28, 4.69, 12.15], [-2.36, 2.35, 12.18], [-4.7, 2.34, 12.45], [-7.08, 4.7, 12.16], [-7.02, 2.35, 12.14], [-2.35, 2.35, 14.52], [0.0, 0.0, 14.52], [-7.05, 2.35, 14.52], [-4.7, 0.0, 14.52], [0.0, 2.35, 16.87], [-2.35, 0.0, 16.87], [-2.35, 2.35, 16.87], [-4.7, 2.35, 16.87], [-7.05, 0.0, 16.87], [-7.05, 2.35, 16.87], [-2.35, 2.35, 19.22], [0.0, 0.0, 19.22], [-7.05, 2.35, 19.22], [-4.7, 0.0, 19.22], [0.0, 2.35, 21.57], [-2.35, 0.0, 21.57], [-2.35, 2.35, 21.57], [-4.7, 2.35, 21.57], [-7.05, 0.0, 21.57], [-7.05, 2.35, 21.57], [-2.35, 2.35, 23.91], [0.0, 0.0, 23.91], [-7.05, 2.35, 23.91], [-4.7, 0.0, 23.91], [-18.79, 2.31, 26.05], [-2.38, 4.67, 26.27], [-2.34, 2.32, 26.33], [-4.71, 2.41, 26.48], [-7.01, 0.11, 26.25], [-7.05, 2.46, 26.26], [-2.02, 2.19, 28.58], [-0.03, 4.5, 28.25], [-7.49, 2.64, 28.57], [-4.67, 0.33, 28.66], [-5.01, 2.91, 30.68], [-7.94, 0.48, 30.76], [-7.21, 2.87, 30.89], [-9.74, 2.35, 8.05], [-12.44, 4.7, 7.59], [-11.83, 2.34, 7.68], [-12.41, 2.35, 9.88], [-9.22, 0.0, 9.86], [-16.11, 2.35, 9.88], [-14.13, 4.69, 10.16], [-9.4, 2.35, 11.97], [-11.67, 4.69, 12.15], [-11.75, 2.35, 12.18], [-14.09, 2.34, 12.45], [-16.48, 4.7, 12.16], [-16.42, 2.35, 12.14], [-11.74, 2.35, 14.52], [-9.39, 0.0, 14.52], [-16.44, 2.35, 14.52], [-14.09, 0.0, 14.52], [-9.39, 2.35, 16.87], [-11.74, 0.0, 16.87], [-11.74, 2.35, 16.87], [-14.09, 2.35, 16.87], [-16.44, 0.0, 16.87], [-16.44, 2.35, 16.87], [-11.74, 2.35, 19.22], [-9.39, 0.0, 19.22], [-16.44, 2.35, 19.22], [-14.09, 0.0, 19.22], [-9.39, 2.35, 21.57], [-11.74, 0.0, 21.57], [-11.74, 2.35, 21.57], [-14.09, 2.35, 21.57], [-16.44, 0.0, 21.57], [-16.44, 2.35, 21.57], [-11.74, 2.35, 23.91], [-9.39, 0.0, 23.91], [-16.44, 2.35, 23.91], [-14.09, 0.0, 23.91], [-9.4, 2.39, 26.05], [-11.78, 0.03, 26.27], [-11.73, 2.38, 26.32], [-14.1, 2.29, 26.47], [-16.41, 4.59, 26.24], [-16.45, 2.23, 26.26], [-11.42, 2.51, 28.58], [-9.43, 0.2, 28.25], [-16.88, 2.06, 28.57], [-14.06, 4.36, 28.66], [-14.41, 1.78, 30.68], [-17.34, 4.22, 30.76], [-16.6, 1.82, 30.89], [-6.41, 1.16, 52.93], [-4.97, 3.51, 52.56], [-2.29, 1.16, 52.32], [-9.07, 1.16, 52.11], [-7.68, 3.51, 51.19], [-4.51, 3.51, 49.7], [-3.03, 1.16, 48.88], [-9.76, 1.16, 48.62], [-7.1, 3.5, 48.39], [-5.64, 1.15, 47.56], [-2.56, 1.18, 46.01], [-10.49, 1.17, 45.17], [-7.83, 3.51, 44.94], [-5.17, 1.16, 44.7], [-3.71, 3.5, 43.87], [-10.03, 1.18, 42.32], [-8.57, 3.52, 41.49], [-5.91, 1.16, 41.25], [-3.25, 3.5, 41.02], [-11.18, 3.5, 40.18], [-8.1, 3.53, 38.64], [-6.64, 1.17, 37.8], [-4.0, 3.52, 37.54], [-10.73, 3.47, 37.36], [-9.27, 1.1, 36.57], [-6.1, 1.03, 34.93], [-4.65, 3.44, 33.99], [-11.39, 3.42, 33.95], [-8.8, 0.84, 33.8], [-7.39, 3.06, 32.88], [-15.81, 3.51, 52.93], [-14.36, 1.16, 52.56], [-11.69, 3.51, 52.32], [-18.47, 3.51, 52.11], [-17.08, 1.16, 51.19], [-13.9, 1.16, 49.7], [-12.42, 3.51, 48.88], [-0.36, 3.51, 48.62], [-16.49, 1.16, 48.39], [-15.03, 3.5, 47.56], [-11.95, 3.53, 46.01], [-1.1, 3.52, 45.17], [-17.23, 1.16, 44.94], [-14.57, 3.5, 44.7], [-13.11, 1.15, 43.87], [-0.63, 3.53, 42.32], [-17.96, 1.17, 41.49], [-15.3, 3.51, 41.25], [-12.64, 1.16, 41.02], [-1.79, 1.15, 40.18], [-17.5, 1.18, 38.64], [-16.04, 3.52, 37.8], [-13.4, 1.16, 37.54], [-1.34, 1.22, 37.36], [-18.66, 3.59, 36.57], [-15.49, 3.66, 34.93], [-14.05, 1.25, 33.99], [-2.0, 1.26, 33.95], [-18.2, 3.85, 33.8], [-16.79, 1.63, 32.88]], "largest_force_eV_per_A": 0.028}, "notes_on_the_results": {"warnings": ["Ca₃PN's bare levels, and so the dipole, are those of its partly filled plane, and may be far from a real surface's. So may the line-up, where the crystals hardly bond."]}, "run_times": ["structure search with the learned potential PET-MAD and D3 (160 atoms): 268 s on 16 vCPUs (AMD EPYC).", "r²SCAN+rVV10 potentials and edges of a bulk crystal in our DFT code, 2 runs (5 atoms): 4 to 6 s each on 16 vCPUs (AMD EPYC).", "HSE06 band edges of a bulk crystal in our DFT code, 2 runs (5 atoms): 7 to 8 s each on 16 vCPUs (AMD EPYC).", "r²SCAN+rVV10 relaxation of a slab in our DFT code, 5 runs (60 to 160 atoms): 154 to 2,113 s each on 16 vCPUs (AMD EPYC, Intel Xeon).", "r²SCAN+rVV10 single point of a slab in our DFT code, 5 runs (60 to 160 atoms): 49 to 814 s each on 16 vCPUs (AMD EPYC, Intel Xeon)."]}